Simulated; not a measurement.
{"formula": "TiNb11", "space_group": "Cmmm", "property": "orbital make-up of the electronic states", "method": {"name": "r²SCAN, with Löwdin's projections of the states", "program": "our DFT code", "known_error": "In our tests on 61 crystals, our DFT code and VASP agreed within 0.05 eV on a centre and 1 point on a share nine times in ten, but another choice of orbitals often changes a share by 10 to 60% of itself, and typically moves a centre by 0.1 eV, or by 0.3 for an early metal's d and 0.7 for a metal's p."}, "notes": ["Our DFT code projects the states on free atoms' orbitals, made orthogonal by Löwdin's method, and our own script averages over energy, so counts and shares are approximate.", "A shell's centre is the mean energy of the middle 80% of its filled states, over all its element's atoms, and its marks are the means around their 10% and 90% points. Its count includes its share of the bonds, so a formally empty shell has one too.", "Energies are from the Fermi level, and states are counted down to −17 eV. A shell may have gaps between its marks, so its centre is a mean and needn't be a level. Weight in a distant band can pull a mark far out, and the centre too.", "Densities of states are of both spins, and are converged to about 5%, except beside narrow peaks and in dips. Those at the Fermi level are averaged over about 0.1 eV, so beside a steep edge they take in its tail.", "The rest of the states lies in shells that aren't named, such as most elements' outer s, or in no orbital, as between the atoms. Most metals' empty p shells aren't projected on, so their neighbours' counts and shares take in part of that weight."], "values": {"filled_shells": {"Ti 3d": {"electrons_per_atom": 2.7, "centre_eV": -1.21, "lower_mark_eV": -2.9, "upper_mark_eV": -0.1}, "Nb 4d": {"electrons_per_atom": 4.3, "centre_eV": -1.65, "lower_mark_eV": -3.2, "upper_mark_eV": -0.3}}, "states_at_the_fermi_level_per_eV_per_atom": 1.5, "mean_states_per_eV_per_atom_in_ranges_from_the_fermi_level": {"−1.5 to 0 eV": 1.52, "−0.3 to 0 eV": 1.69, "0 to 0.3 eV": 1.29, "0 to 1.5 eV": 0.7}, "shares_at_the_fermi_level_percent": {"Nb 4d": 75, "Ti 3d": 11, "the rest": 14}, "states_at_the_fermi_level_per_eV_per_atom_of_its_element": {"Ti 3d": 1.96, "Nb 4d": 1.23}}, "structure": {"cell": {"a": 4.662, "b": 13.998, "c": 6.596}, "sites": [["Ti", "2a", 0, 0, 0], ["Nb", "2d", 0, 0, 0.5], ["Nb", "4i", 0, 0.3371, 0], ["Nb", "4j", 0, 0.3339, 0.5], ["Nb", "4l", 0, 0.5, 0.2542], ["Nb", "8n", 0, 0.1684, 0.2496]], "relaxed_in": "r²SCAN", "starting_structure": "a guess, made by putting other elements into another crystal's structure, and relaxing or resizing it with learned potentials"}, "ground_state": {"method": "r²SCAN", "program": "our DFT code", "energy_above_hull_meV_per_atom": 11, "magnetic_order": "none"}, "notes_on_the_results": {"notes": ["Within 1.5 eV of the Fermi level the density of states, per eV and atom and averaged over about 0.1 eV, is highest (2.05) at −1.45 eV. It stays above half of that from −1.68 to +0.33 eV, which reaches beyond those 1.5 eV. Within 1.5 eV of the Fermi level it is lowest (0.42) at +1.10 eV."]}, "run_times": {"this_property": ["Our DFT code, r²SCAN single point with density of states (12 atoms, 384 k-points, 2,250-point k-mesh for the density of states): 46 s on 16 vCPUs (AMD EPYC)."]}}